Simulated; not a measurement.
{"property": "nucleation of a metal on a surface: a small cluster, flat against heaped", "metal": "Zn", "atoms": 5, "substrate": "monolayer WSe₂", "series": ["Zn clusters on monolayer WSe₂, by the number of atoms", "Clusters of 5 atoms on monolayer WSe₂, by the metal", "Clusters of 5 Zn atoms, by the substrate"], "slab": "It's one free-standing layer. Its cell has 48 atoms.", "method": "Plane-wave PAW DFT, with a dipole correction, a 2×2 k-mesh and 0.03 eV of Gaussian smearing, from which the energies are extrapolated to none. r²SCAN+rVV10 (cutoff 450 eV) chose the structures. PBEsol (420 eV) and rev-vdW-DF2 (420 eV) relaxed those again wherever they give a value, with no wider search. Each of these has its own lattice constant. In the DFT code each final energy had a search for lower electronic states with collinear spins, which doesn't try every magnetic order. There is no spin–orbit, zero-point or thermal term, and no vibrations were calculated. The free atom is in each method's lowest state, which needn't be the real atom's.", "search": "The learned potentials PET-MAD-S v1.6.0 and PET-OMat-S v1.0.0 (with D3) and a third one relaxed 470 random, grown and altered starts, and any that split or came within 4.3 Å of its periodic image was dropped. r²SCAN+rVV10 at 450 eV on a 1×1 k-mesh shifted off Γ began to relax 21 of their low structures, and went on with 8, of which 4 had the full settings. A potential also chose some of the relaxations' steps, but every structure here ends on DFT's own forces (at most 0.06 eV/Å, or 0.08 in the other relaxed methods).", "definitions": "A cluster is heaped if an atom sits on top of others, or stands over 1.2 Å above one and clearly further from the slab, so an upright one counts. Any other is called flat, and can be tilted, puckered or even three-dimensional. Either may be a saddle. One under which a bond of the slab has parted counts apart, as reacted. Reactions, alloying and defects weren't searched for. But for their difference, the energies are of the lower of flat and heaped, and a positive binding is a gain.", "known_errors": "This method missed our own marks against measurements. In r²SCAN+rVV10, dimers' binding on metals had a median error of 47% (0.09 eV; always guessing the measured median gives 34%), too strong in 6 of 14, with the right sign in 10 of 11 changes over 0.1 eV. Lone atoms' binding, nearly all on metals, had a median error of 26% (0.53 eV; always guessing the measured median gives 15%), too strong in 21 of 26, with the right sign in 48 of 62 changes over 0.1 eV. Whether the flat cluster of six is the lower gave the observed wetting in 50 of 59 pairs, and wrongly said 'wets' in 9 and 'does not wet' in 0, while guessing that metals alone are wetted gets 50. No nitride, silica or passivated face was among these. A search of twice the effort from another seed, on 25 random pairs of this sort, ended over 0.1 eV lower for 8 of 129 structures and as much higher for 1 (by at most 1.2 eV, or 11% of that one's binding against free atoms). It found 6 forms that the first hadn't, and missed 3. With a denser mesh (and a metal one layer thicker) or a wider sheet, the binding per atom of 12 clusters of four against free atoms moved by at most 0.09 eV (2%). Heaped less flat moved by at most 0.11 eV (10% of its mean size), but for one case whose new search missed the lowest heap, by 2.0 eV.", "doubts": ["Some of these results are doubtful; see the notes after them."], "energies_eV": {"heaped less flat, for the whole cluster (positive if flat is lower)": {"r²SCAN+rVV10": -0.01, "PBEsol": 0.01, "rev-vdW-DF2": 0.01}, "binding per atom, against lone adatoms": {"r²SCAN+rVV10": 0.33, "PBEsol": 0.35, "rev-vdW-DF2": 0.15}, "binding of the last atom, against a lone adatom": {"r²SCAN+rVV10": 0.38, "PBEsol": 0.39, "rev-vdW-DF2": 0.16}, "energy per atom over the bulk metal": {"r²SCAN+rVV10": 1.18, "PBEsol": 1.09, "rev-vdW-DF2": 0.81}, "binding per atom, against free atoms": {"r²SCAN+rVV10": 0.51, "PBEsol": 0.49, "rev-vdW-DF2": 0.3}, "binding against two clusters, of 3 and 2 atoms": {"r²SCAN+rVV10": 0.69, "PBEsol": 0.65, "rev-vdW-DF2": 0.31}}, "agreement_on_the_sign": {"heaped less flat, for the whole cluster (positive if flat is lower)": "too close to tell, as a value is within 0.05 eV of zero", "binding per atom, against lone adatoms": "all 3 methods agree"}, "structures_in_r²SCAN+rVV10": {"surface_cell_ang": [[13.2, 0.0], [6.6, 11.43]], "flat": {"shape": "planar", "raised_atoms": 0, "distances_between_neighbours_ang": [2.55, 2.56, 2.6, 2.6, 2.75, 2.9, 2.9], "each_atom's_nearest_in_the_slab_ang": ["Se 3.16, Se 3.22, Se 3.22", "Se 3.08", "Se 3.06, Se 3.24, Se 3.51", "Se 3.06, Se 3.24, Se 3.51", "Se 3.08"], "heights_over_the_clean_slab's_highest_atom_but_H_ang": [2.57, 2.84, 2.63, 2.63, 2.84], "largest_move_of_a_slab_atom_but_H_ang": 0.02, "bader_charge_e": 0.34, "atoms'_Hirshfeld_moments_muB": [0.0, 0.0, 0.0, 0.0, 0.0], "moment_of_the_cell_muB": 0.0, "highest_filled_and_lowest_empty_level_on_the_mesh_from_the_vacuum_eV": [-4.67, -3.51], "binding_within_the_cluster_lifted_off_and_frozen_eV": 1.0, "binding_of_that_frozen_cluster_to_the_slab_eV": 1.54, "distance_to_its_periodic_image_ang": 8.1, "atoms_from_its_middle_ang": ["Zn -0.99 -0.57 -0.13", "Zn 0.56 -2.64 0.14", "Zn 1.91 -0.48 -0.07", "Zn 0.53 1.89 -0.07", "Zn -2.01 1.81 0.14"], "nearest_slab_atoms_ang": ["Se -0.93 1.36 -2.71", "Se 0.72 -1.48 -2.71", "Se -2.58 -1.49 -2.71", "Se 2.37 1.37 -2.70", "Se 4.02 -1.49 -2.69", "Se 0.72 4.22 -2.69"]}, "heaped": {"shape": "three-dimensional", "raised_atoms": 1, "distances_between_neighbours_ang": [2.55, 2.58, 2.59, 2.59, 2.59, 2.6, 2.6], "each_atom's_nearest_in_the_slab_ang": ["Se 3.49", "Se 3.36", "Se 5.29", "Se 3.52", "Se 3.14, Se 3.16, Se 3.29"], "heights_over_the_clean_slab's_highest_atom_but_H_ang": [3.17, 2.84, 5.2, 3.3, 2.57], "largest_move_of_a_slab_atom_but_H_ang": 0.02, "bader_charge_e": 0.2, "atoms'_Hirshfeld_moments_muB": [0.0, 0.0, 0.0, 0.0, 0.0], "moment_of_the_cell_muB": 0.0, "highest_filled_and_lowest_empty_level_on_the_mesh_from_the_vacuum_eV": [-5.02, -3.59], "binding_within_the_cluster_lifted_off_and_frozen_eV": 1.75, "binding_of_that_frozen_cluster_to_the_slab_eV": 0.8, "distance_to_its_periodic_image_ang": 8.4, "atoms_from_its_middle_ang": ["Zn 0.85 -1.81 -0.25", "Zn 1.83 0.51 -0.57", "Zn 1.00 -0.20 1.78", "Zn -0.71 0.26 -0.11", "Zn -2.98 1.24 -0.85"], "nearest_slab_atoms_ang": ["Se -3.11 -0.56 -3.41", "Se -1.46 2.31 -3.41", "Se -4.77 2.30 -3.40", "Se 1.83 2.31 -3.41", "Se 3.48 -0.55 -3.41", "Se 0.17 -0.56 -3.43"]}}, "lone_adatom": {"binding_against_the_free_atom_eV": {"r²SCAN+rVV10": 0.18, "PBEsol": 0.14, "rev-vdW-DF2": 0.15}, "in_r²SCAN+rVV10": {"each_atom's_nearest_in_the_slab_ang": ["Se 3.43"], "heights_over_the_clean_slab's_highest_atom_but_H_ang": [2.86], "largest_move_of_a_slab_atom_but_H_ang": 0.01, "bader_charge_e": 0.05, "atoms'_Hirshfeld_moments_muB": [0.0], "moment_of_the_cell_muB": 0.0, "highest_filled_and_lowest_empty_level_on_the_mesh_from_the_vacuum_eV": [-5.57, -3.47]}}, "free_atom's_unpaired_electrons": {"r²SCAN+rVV10": 0.0, "PBEsol": 0.0, "rev-vdW-DF2": 0.0, "HSE06+D3(BJ)": 0.0}, "bulk_metal_cohesive_energy_eV": {"r²SCAN+rVV10": 1.69, "PBEsol": 1.58, "rev-vdW-DF2": 1.1}, "clean_slab_in_r²SCAN+rVV10": {"band_edges_from_the_vacuum_on_a_3x3_mesh_through_Gamma_eV": [-5.35, -3.64]}, "other_runs": "Those of the lone adatom, the clean slab and the other references are in this pair's record of two atoms, and each smaller cluster's in its own.", "notes_on_the_results": {"doubts": ["With 5 Zn a learned potential gave a lower structure that came too near its periodic image, such as an endless chain, so a larger cell may hold a lower and longer shape."]}, "run_times": ["relaxations with a learned potential, and not DFT, 5 runs (53 atoms): 1 to 5 s each on one shared H100.", "search for a cluster's structures on the learned potential PET-MAD-S v1.6.0 (53 atoms): 224 s on 8 vCPUs (AMD EPYC).", "search for a cluster's structures on the learned potential PET-OMat-S v1.0.0 (53 atoms): 108 s on 8 vCPUs (Intel Xeon).", "r²SCAN+rVV10 points of a first look at a cluster, in the DFT code, 7 runs (53 atoms): 110 to 195 s each on 8 vCPUs (AMD EPYC, AMD EPYC 9755, Intel Xeon).", "r²SCAN+rVV10 points of a first look at a cluster (first steps chosen on PET-MAD-S v1.6.0, corrected to them), in the DFT code, 6 runs (53 atoms): 114 to 143 s each on 8 vCPUs (AMD EPYC, AMD EPYC 9755).", "r²SCAN+rVV10 points of a first look at a cluster (first steps chosen on PET-OMat-S v1.0.0, corrected to them), in the DFT code, 8 runs (53 atoms): 127 to 322 s each on 8 vCPUs (AMD EPYC 9755, Intel Xeon).", "r²SCAN+rVV10 points that relax a cluster, in the DFT code, 6 runs (53 atoms): 97 to 198 s each on 8 vCPUs (AMD EPYC, Intel Xeon).", "r²SCAN+rVV10 points that relax a cluster (first steps chosen on PET-OMat-S v1.0.0, corrected to them), in the DFT code, 2 runs (53 atoms): 78 to 230 s each on 8 vCPUs (AMD EPYC, Intel Xeon).", "r²SCAN+rVV10 points that relax a cluster, with the search for lower states, in the DFT code, 3 runs (53 atoms): 326 to 1,360 s each on 16 vCPUs (AMD EPYC, Intel Xeon).", "r²SCAN+rVV10 points that relax a cluster, with the search for lower states (first steps chosen on PET-OMat-S v1.0.0, corrected to them), in the DFT code (53 atoms): 1,203 s on 16 vCPUs (Intel Xeon).", "PBEsol points that relax a cluster, with the search for lower states, in the DFT code (53 atoms): 132 s on 16 vCPUs (Intel Xeon).", "rev-vdW-DF2 points that relax a cluster, with the search for lower states, in the DFT code (53 atoms): 171 s on 16 vCPUs (Intel Xeon).", "r²SCAN+rVV10 single points of a cluster lifted off its slab, with the search for lower states, in the DFT code, 2 runs (5 atoms): 37 to 57 s each on 8 vCPUs (AMD EPYC).", "PBEsol points that relax a cluster, with the search for lower states (first steps chosen on PET-OMat-S v1.0.0, corrected to them), in the DFT code (53 atoms): 160 s on 16 vCPUs (Intel Xeon).", "rev-vdW-DF2 points that relax a cluster, with the search for lower states (first steps chosen on PET-OMat-S v1.0.0, corrected to them), in the DFT code (53 atoms): 134 s on 16 vCPUs (AMD EPYC)."]}